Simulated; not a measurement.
{"series": "Ordered monolayers: R = undec-10-enyl; bare AlN(10-10); 4.32 molecules per nm²", "what_changes": "the head", "about": "These values are gathered from the members' own records, and the series may have further members that aren't given here. A pair of members is compared in the methods that have both. The methods disagree on it if two put it in opposite orders, each by more than any stated margin, and it's otherwise too close to tell if one is within that margin. Signs are counted likewise. A percentage is null where the mean size is within the margin. Agreement between methods doesn't show that they're right.", "quantities": [{"quantity": "the energy of the equation, per molecule, in eV", "methods_and_checks": ["Plane-wave PAW DFT in VASP 6.6.1, at 0 K with no vibrations. rev-vdW-DF2 relaxed the structures, and r²SCAN+rVV10, optB88-vdW and BEEF-vdW are single points on those. These calculations missed our marks against measured monolayers, as their changes of work function are off by 69 to 87%, mostly too negative, and their energies are unchecked. A second, harder search of 55 random layers found a packing over 0.1 eV lower for 3 of them, by up to 0.3 eV (16%). It moved their changes of work function, which depend strongly on the packing, by about 0.14 eV (12%) on average, and by up to 1.6 eV."], "members": [{"member": "R–COOH → RCOO* + H*", "rev-vdW-DF2": -4.73, "r²SCAN+rVV10": -4.97, "optB88-vdW": -5.21, "BEEF-vdW": -4.56}, {"member": "R–PO(OH)₂ → RPO₃H* + H*", "note": "Protons moved as it relaxed. In each cell the molecules have given 4 to the face, where by the equation they give 2. The values are of the relaxed structure. The molecules have pulled 1 Al a cell out of the face, so they may go on to etch it.", "rev-vdW-DF2": -6.37, "r²SCAN+rVV10": -6.79, "optB88-vdW": -6.95, "BEEF-vdW": -5.93}, {"member": "R–SH → RS* + H*", "rev-vdW-DF2": -3.77, "r²SCAN+rVV10": -3.95, "optB88-vdW": -4.18, "BEEF-vdW": -3.38}], "agreement": {"margin": 0.1, "all methods": {"on_each_member's_sign": {"agree": 3, "disagree": 0}, "on_each_pair's_order": {"agree": 3, "disagree": 0}}, "r²SCAN+rVV10 against rev-vdW-DF2": {"on_each_member's_sign": {"agree": 3, "disagree": 0}, "on_each_pair's_order": {"agree": 3, "disagree": 0}, "mean_difference": -0.28, "mean_absolute_difference_as_percent_of_the_mean_size": 5.6, "mean_absolute_difference_in_changes_between_members_as_percent_of_their_mean_size": 9.2}, "optB88-vdW against rev-vdW-DF2": {"on_each_member's_sign": {"agree": 3, "disagree": 0}, "on_each_pair's_order": {"agree": 3, "disagree": 0}, "mean_difference": -0.49, "mean_absolute_difference_as_percent_of_the_mean_size": 9.9, "mean_absolute_difference_in_changes_between_members_as_percent_of_their_mean_size": 6.5}, "BEEF-vdW against rev-vdW-DF2": {"on_each_member's_sign": {"agree": 3, "disagree": 0}, "on_each_pair's_order": {"agree": 3, "disagree": 0}, "mean_difference": 0.333, "mean_absolute_difference_as_percent_of_the_mean_size": 6.7, "mean_absolute_difference_in_changes_between_members_as_percent_of_their_mean_size": 10.4}}}, {"quantity": "the change of work function, in eV", "methods_and_checks": ["Plane-wave PAW DFT in VASP 6.6.1, at 0 K with no vibrations. rev-vdW-DF2 relaxed the structures, and r²SCAN+rVV10, optB88-vdW and BEEF-vdW are single points on those. These calculations missed our marks against measured monolayers, as their changes of work function are off by 69 to 87%, mostly too negative, and their energies are unchecked. A second, harder search of 55 random layers found a packing over 0.1 eV lower for 3 of them, by up to 0.3 eV (16%). It moved their changes of work function, which depend strongly on the packing, by about 0.14 eV (12%) on average, and by up to 1.6 eV."], "members": [{"member": "R–COOH → RCOO* + H*", "rev-vdW-DF2": -0.72, "r²SCAN+rVV10": -0.69, "optB88-vdW": -0.72, "BEEF-vdW": -0.59}, {"member": "R–PO(OH)₂ → RPO₃H* + H*", "note": "Protons moved as it relaxed. In each cell the molecules have given 4 to the face, where by the equation they give 2. The values are of the relaxed structure. The molecules have pulled 1 Al a cell out of the face, so they may go on to etch it.", "rev-vdW-DF2": -0.99, "r²SCAN+rVV10": -0.92, "optB88-vdW": -0.98, "BEEF-vdW": -0.84}, {"member": "R–SH → RS* + H*", "rev-vdW-DF2": -0.14, "r²SCAN+rVV10": -0.06, "optB88-vdW": -0.12, "BEEF-vdW": 0.0}], "agreement": {"margin": 0.3, "all methods": {"on_each_member's_sign": {"agree": 2, "disagree": 0, "too_close_to_tell": 1}, "on_each_pair's_order": {"agree": 2, "disagree": 0, "too_close_to_tell": 1}}, "r²SCAN+rVV10 against rev-vdW-DF2": {"on_each_member's_sign": {"agree": 2, "disagree": 0, "too_close_to_tell": 1}, "on_each_pair's_order": {"agree": 2, "disagree": 0, "too_close_to_tell": 1}, "mean_difference": 0.06, "mean_absolute_difference_as_percent_of_the_mean_size": 9.7, "mean_absolute_difference_in_changes_between_members_as_percent_of_their_mean_size": 5.9}, "optB88-vdW against rev-vdW-DF2": {"on_each_member's_sign": {"agree": 2, "disagree": 0, "too_close_to_tell": 1}, "on_each_pair's_order": {"agree": 2, "disagree": 0, "too_close_to_tell": 1}, "mean_difference": 0.01, "mean_absolute_difference_as_percent_of_the_mean_size": 1.6, "mean_absolute_difference_in_changes_between_members_as_percent_of_their_mean_size": 2.4}, "BEEF-vdW against rev-vdW-DF2": {"on_each_member's_sign": {"agree": 2, "disagree": 0, "too_close_to_tell": 1}, "on_each_pair's_order": {"agree": 2, "disagree": 0, "too_close_to_tell": 1}, "mean_difference": 0.14, "mean_absolute_difference_as_percent_of_the_mean_size": 22.7, "mean_absolute_difference_in_changes_between_members_as_percent_of_their_mean_size": 2.4}}}]}